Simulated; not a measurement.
{"formula": "Sr3Ag3Al8", "space_group": "Immm", "property": "Bader charges", "method": {"name": "r²SCAN, with Bader's analysis of the density", "program": "our DFT code", "known_error": "In our tests on over 100 crystals, our DFT code's and VASP's mean charges of an element differed by 0.01 e in the median, and by about 0.3 e at most, in perchlorates, where our DFT code's match a calculation with all the electrons."}, "notes": ["Sites are numbered by element in the order of the structure's list, and are given only where an element's atoms differ by 0.05 e or more.", "A Bader charge is not an oxidation state: in a salt it's usually smaller, and in an alloy it also counts how the atoms share the space.", "Our own script averages the atoms' charges, and gives any maximum of the density on a bond between two like atoms of a non-metal or metalloid to those atoms.", "Electrons between the atoms, as in an electride, count as an atom's unless the density has a maximum there."], "values": {"mean_charges_e": {"Sr": 1.3, "Ag": -1.09, "Al": -0.08}, "charges_of_unlike_sites_e": {"Ag1": -0.85, "Ag2": -1.21, "Al1": 0.04, "Al2": -0.2}, "mean_basin_volumes_Å3": {"Sr": 18.9, "Ag": 26.0, "Al": 21.2}}, "structure": {"cell": {"a": 4.52, "b": 10.354, "c": 12.999}, "sites": [["Sr", "2a", 0, 0, 0], ["Sr", "4i", 0, 0, 0.3084], ["Ag", "2d", 0.5, 0, 0.5], ["Ag", "4h", 0, 0.2161, 0.5], ["Al", "8l", 0, 0.2796, 0.128], ["Al", "8l", 0, 0.3627, 0.3321]], "relaxed_in": "r²SCAN", "starting_structure": "a guess, made by putting other elements into a known structure and scaling its cell"}, "ground_state": {"method": "r²SCAN", "program": "our DFT code", "energy_above_hull_meV_per_atom": 53, "magnetic_order": "none"}, "run_times": {"this_property": ["Our DFT code, r²SCAN single point with Bader charges (14 atoms, 288 k-points): 13 s on 16 vCPUs (AMD EPYC)."]}}